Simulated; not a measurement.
{"series": "The size of Cd on a site of Si in crystals with a gap, at the charge -1", "what_changes": "the host", "about": "These values are gathered from the members' own records, and the series may have further members that aren't given here. A pair of members is compared in the methods that have both. The methods disagree on it if two put it in opposite orders, each by more than any stated margin, and it's otherwise too close to tell if one is within that margin. Signs are counted likewise. A percentage is null where the mean size is within the margin. Agreement between methods doesn't show that they're right.", "quantities": [{"quantity": "the relaxation volume with the Fermi level tied to the valence band's edge, in Å³", "methods_and_checks": ["Plane-wave PAW DFT, from supercells' stresses, with each method on its own lattice. Against measurements, and as a share of their mean size, HSE06 missed the volumes of 12 dopants in Si, Ge, GaAs and diamond by 20% on average, the pressure shifts of 16 levels in Si, Ge, GaAs and InP by 19%, and the traceless dipoles of 6 defects in Si and diamond by 26%, with every clear sign right. Most of those levels' shifts are largely the band's own. No other host was checked, and so no oxide or nitride."], "members": [{"member": "4H-SiC", "HSE06": 10.8, "DD-r²SCAN": 10.9, "r²SCAN": 10.8}, {"member": "SiGe ordered as zinc blende", "HSE06": 11.7, "DD-r²SCAN": 11.3, "r²SCAN": 11.2}, {"member": "silicon", "HSE06": 10.1, "DD-r²SCAN": 9.8, "r²SCAN": 9.6}, {"member": "α-quartz", "note": "This volume may depend on the supercell."}, {"member": "β-Si3N4", "HSE06": 15.6, "DD-r²SCAN": 15.5, "r²SCAN": 15.7}]}]}